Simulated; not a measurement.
{"series": "Single impacts of O at 5 eV on bare Ru(0001), along the normal", "what_changes": "the aim", "about": "These values are gathered from the members' own records, and the series may have further members that aren't given here. A pair of members is compared in the methods that have both. The methods disagree on it if two put it in opposite orders, each by more than any stated margin, and it's otherwise too close to tell if one is within that margin. Signs are counted likewise. A percentage is null where the mean size is within the margin. Agreement between methods doesn't show that they're right.", "quantities": [{"quantity": "the share of its energy that the projectile takes away, in %", "methods_and_checks": ["Each value is from one trajectory of a neutral atom into a slab at rest, by Born–Oppenheimer dynamics in VASP in the functional that is named. It hasn't been checked against measurements. The periodic cells are small, which can change what leaves and the damage. Such cells were tested against much larger ones with Ar, on a learned potential. Where either cell lost an atom off its top, both lost as many in about 70%. The counts of broken bonds differed by 28% of their mean. Bonds are judged by distance."], "members": [{"member": "a point 0.1 Å from the highest Ru atom", "note": "Nothing else leaves within 110 fs. No bond is left broken or new. Its own record lists a doubt."}, {"member": "point 1 of an evenly scattered sequence", "note": "Nothing else leaves within 235 fs. No bond is left broken or new. Its own record lists a doubt."}]}, {"quantity": "the projectile's greatest depth beneath the host's highest atom, in Å", "methods_and_checks": ["Each value is from one trajectory of a neutral atom into a slab at rest, by Born–Oppenheimer dynamics in VASP in the functional that is named. It hasn't been checked against measurements."], "members": [{"member": "a point 0.1 Å from the highest Ru atom", "note": "Its own record lists a doubt.", "r²SCAN": -1.31}, {"member": "point 1 of an evenly scattered sequence", "note": "Its own record lists a doubt.", "r²SCAN": -1.07}]}, {"quantity": "the greatest kinetic energy of any of the slab's atoms, in eV", "methods_and_checks": ["Each value is from one trajectory of a neutral atom into a slab at rest, by Born–Oppenheimer dynamics in VASP in the functional that is named. It hasn't been checked against measurements."], "members": [{"member": "a point 0.1 Å from the highest Ru atom", "note": "Its own record lists a doubt.", "r²SCAN": 2.87}, {"member": "point 1 of an evenly scattered sequence", "note": "Its own record lists a doubt.", "r²SCAN": 1.98}]}, {"quantity": "the potential energy at the step with the greatest force on the projectile, in eV", "methods_and_checks": ["Single points in VASP on structures from one r²SCAN trajectory for each member, counted from the slab at rest and the projectile far away. All the methods share those structures, and what an impact leaves is partly chance, so their agreement doesn't make a jump between members a trend. No such energy has been checked against a measurement."], "members": [{"member": "a point 0.1 Å from the highest Ru atom", "note": "Its own record lists a doubt.", "r²SCAN": 4.2, "r²SCAN+rVV10": 4.09, "PBEsol": 3.5, "RPBE": 4.77}, {"member": "point 1 of an evenly scattered sequence", "note": "Its own record lists a doubt.", "r²SCAN": 2.25, "r²SCAN+rVV10": 2.13, "PBEsol": 1.5, "RPBE": 2.85}], "agreement": {"margin": 0.2, "all methods": {"on_each_member's_sign": {"agree": 2, "disagree": 0}, "on_each_pair's_order": {"agree": 1, "disagree": 0}}, "r²SCAN+rVV10 against r²SCAN": {"on_each_member's_sign": {"agree": 2, "disagree": 0}, "on_each_pair's_order": {"agree": 1, "disagree": 0}, "mean_difference": -0.115, "mean_absolute_difference_as_percent_of_the_mean_size": 3.6, "mean_absolute_difference_in_changes_between_members_as_percent_of_their_mean_size": 0.5}, "PBEsol against r²SCAN": {"on_each_member's_sign": {"agree": 2, "disagree": 0}, "on_each_pair's_order": {"agree": 1, "disagree": 0}, "mean_difference": -0.725, "mean_absolute_difference_as_percent_of_the_mean_size": 22.5, "mean_absolute_difference_in_changes_between_members_as_percent_of_their_mean_size": 2.6}, "RPBE against r²SCAN": {"on_each_member's_sign": {"agree": 2, "disagree": 0}, "on_each_pair's_order": {"agree": 1, "disagree": 0}, "mean_difference": 0.585, "mean_absolute_difference_as_percent_of_the_mean_size": 18.1, "mean_absolute_difference_in_changes_between_members_as_percent_of_their_mean_size": 1.5}}}]}